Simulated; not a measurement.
{"formula": "Hf6PdIn2", "space_group": "P-62m", "property": "Bader charges", "method": {"name": "r²SCAN, with Bader's analysis of the density", "program": "our DFT code", "known_error": "In our tests on over 100 crystals, our DFT code's and VASP's mean charges of an element differed by 0.01 e in the median, and by about 0.3 e at most, in perchlorates, where our DFT code's match a calculation with all the electrons."}, "notes": ["Sites are numbered by element in the order of the structure's list, and are given only where an element's atoms differ by 0.05 e or more.", "A Bader charge is not an oxidation state: in a salt it's usually smaller, and in an alloy it also counts how the atoms share the space.", "Our own script averages the atoms' charges, and gives any maximum of the density on a bond between two like atoms of a non-metal or metalloid to those atoms.", "Electrons between the atoms, as in an electride, count as an atom's unless the density has a maximum there.", "The values leave out spin–orbit coupling."], "structure": {"cell": {"a": 8.087, "c": 3.39}, "sites": [["Hf", "3f", 0.3932, 0, 0], ["Hf", "3g", 0.7407, 0, 0.5], ["Pd", "1a", 0, 0, 0], ["In", "2d", "1/3", "2/3", 0.5]], "relaxed_in": "r²SCAN", "starting_structure": "a guess, made by putting other elements into a known structure and scaling its cell"}, "values": {"mean_charges_e": {"Hf": 0.88, "Pd": -2.27, "In": -1.49}, "charges_of_unlike_sites_e": {"Hf1": 0.82, "Hf2": 0.93}, "mean_basin_volumes_Å3": {"Hf": 18.9, "Pd": 24.8, "In": 26.9}}, "ground_state": {"method": "r²SCAN", "program": "our DFT code", "energy_above_hull_meV_per_atom": 17, "magnetic_order": "none"}, "run_times": {"this_property": ["Our DFT code, r²SCAN single point with Bader charges (9 atoms, 540 k-points): 93 s on 4 vCPUs (Intel Xeon)."]}}